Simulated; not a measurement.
{"material": "Pm-3m YZn(110) on Fm-3m PbTe(100)", "family": "metals on semiconductors and insulators", "design": {"substrate": "PbTe", "film": "YZn", "fit": 1}, "method": "One abrupt interface between two stoichiometric slabs in vacuum, at 0 K, with the film strained to the substrate. Indices are on the axes of each space group's standard setting. Each crystal was relaxed beforehand in r²SCAN+rVV10 in VASP. The learned potential PET-MAD ranked its faces and endings, and with D3 chose the arrangement, and but for magnetic metals and some other magnets set the film's thinning and inner displacements and each slab's far face, which DFT holds as they are. r²SCAN+rVV10 in our DFT code (PAW, 480 eV, dipole correction) relaxed up to 6 Å on each side of the interface, and the same atoms of each slab alone, for up to three pairs of endings. The values are those of the pair with the highest work of separation less the cost of its two cuts, which is the potential's less what the bare slabs gain in DFT. Band edges are those of the unstrained bulk crystals in HSE06, plus any spin–orbit shift, lined up by the atoms' potentials in each slab's middle, and followed to the interface along any field there. The spin–orbit shifts of PbTe are HSE06's own, on that build. They're how far the whole zone's edges move, against the mean potential, when the coupling is turned on.", "check_against_measurements": {"summary": "The barriers were compared with published measurements on 249 pairs, whatever face was measured and with a pair's two barriers related by its measured gap, and were 0.45 eV off for electrons and 0.53 for holes (root mean square), with the largest misses on wide gaps. Their differences between two substrates under one metal beat predicting none, though for electrons only narrowly without the gaps of over 5 eV, but those between two metals on one substrate didn't: they were 0.44 eV off against 0.38, though 70% of those measured at 0.2 eV or more had the right sign. The works were compared with those of 62 pairs, mostly from liquid drops on ceramics or glass and then raised by 28% (the median by which the solid metals' calculated surface energies exceed their liquids' measured surface tensions), and were 0.76 J/m² too high on average, most of all on nitrides, SiC and diamond, and their differences were worse than predicting none (1.04 against 0.54 J/m²). The dipole is unchecked. Where two metals' barriers were calculated to differ by 0.65 eV or more, the measured difference was typically a third of that, so a ranking of metals is the calculation's, and may not hold in real contacts. The 25 electron barriers that were calculated at 0.6 eV or less, with 1.5 eV or more for holes, were 0.5 eV too low on average. About a fifth of the library was added after this comparison: most of its magnets, ordered alloys and semimetals, every crystal of over 24 atoms, and those with Pr, Nd or a noble gas. Eleven electron barriers with those metals, seven of them Cr's, were then 0.77 eV off, or 0.43 without Cr on BN, which was 2.2 eV too low. Three more were stopped unfinished.", "properties": {"electron barrier": {"bar": "missed, with an error in a change of substrate of 0.63 eV, against a bar of 0.40 and 1.31 for predicting no change", "least_change_taken_as_resolved": "0.65 eV"}, "hole barrier": {"bar": "missed, with an error in a change of substrate of 0.80 eV, against a bar of 0.40 and 1.71 for predicting no change", "least_change_taken_as_resolved": "0.8 eV"}}, "failed": {"a barrier's change between two metals on one substrate": "an error of 0.44 eV, against a bar of 0.40 and 0.38 for predicting no change", "work of separation": "an error in a change of 1.04 J/m², against a bar of 0.45 and 0.54 for predicting no change"}}, "known_limit": "Against measurements of liquid metals on crystals with a gap, this method's works of separation did worse than predicting no change. They are those of ideal, clean faces, and can be many times the measured ones, above all on diamond, SiC and nitrides. Our DFT code often warns that a k-mesh, which is shifted off Γ, lacks the crystal's symmetry. For 107 bulk crystals with that warning, the HSE06 gaps were within 0.1 eV of VASP's. Its effect on the slabs is untested.", "warnings": ["Nothing tests how far the two crystals would react in time, or whether this interface could be grown. Other faces, endings or oxygen contents can give very different values."], "caution": "Some of these results are doubtful; see the notes after them.", "substrate": {"formula": "PbTe", "space_group": "Fm-3m", "lattice_lengths_A": [6.508, 6.508, 6.508], "face": "(100)", "cells_in_the_ending": 1, "outer_planes_before_relaxing": "PbTe, PbTe at 3.3 Å", "on_the_relaxed_bare_face": "each element's outermost atom lies at a depth of 0.0 Å for Te and 0.2 Å for Pb", "hse06_gap_eV": 0.2, "r2scan_rvv10_gap_without_spin_orbit_coupling_eV": 1.03, "spin_orbit_coupling_included": true, "bare_ionisation_energy_eV": 4.7, "bare_electron_affinity_eV": 4.5}, "film": {"formula": "YZn", "space_group": "Pm-3m", "lattice_lengths_A": [3.553, 3.553, 3.553], "face": "(110)", "cells_in_the_ending": 1, "outer_planes_before_relaxing": "YZn, YZn at 2.5 Å", "on_the_relaxed_bare_face": "each element's outermost atom lies at a depth of 0.0 Å for Zn and 0.0 Å for Y", "note": "The lattice lengths are the unstrained crystal's, and the bare levels the strained film's.", "bare_work_function_eV": 3.79}, "fit": "6 cells of YZn(110) on 5 of PbTe(100), with [001] along [01-3], in 105.9 Å² and 130 atoms; the film is strained by +2.4% and −3.5% in the plane and +0.8% along its normal", "values": {"electron_barrier_eV": null, "hole_barrier_eV": null, "work_of_separation_J_per_m2": 1.51, "shortest_distance_across_A": 2.66, "interface_dipole_eV": null}, "standard_errors": {"electron_barrier_eV": null, "hole_barrier_eV": null, "interface_dipole_eV": null}, "definitions": {"electron_barrier_eV": "The substrate's conduction edge less the Fermi level.", "hole_barrier_eV": "The Fermi level less the substrate's valence edge.", "work_of_separation_J_per_m2": "The energy to part the interface into two relaxed slabs, with the film still strained.", "shortest_distance_across_A": "The shortest distance between an atom of the substrate and one of the film.", "interface_dipole_eV": "How far joining raises the film's levels against the substrate's, from where a common vacuum level puts them.", "standard_errors": "Rough allowances for tied endings, a field in a slab, charge in r²SCAN's bands or a semimetal's gap on the k-mesh. They aren't statistical, and leave out the method's own error."}, "search": ["the learned potential PET-MAD, with D3's dispersion, relaxed 32 placings, and has a work of separation of 1.54 J/m² for this one", "PbTe ends, before relaxing and in one cell of its face, in PbTe, PbTe at 3.3 Å", "YZn ends, before relaxing and in one cell of its face, in YZn, YZn at 2.5 Å"], "other_endings": [], "bonding": "shortest distance across 2.66 Å (Zn–Te, the film's atom first); contacts within 1.17 times their covalent radii and 0.7 Å of both atoms' shortest: Zn–Te 3.8 per nm² at 2.66–3.03 Å, Zn–Pb 3.8 per nm² at 2.75–3.11 Å, Y–Te 9.4 per nm² at 2.96–3.27 Å, Y–Pb 3.8 per nm² at 3.30–3.56 Å", "structure": {"cell_A": [[4.602, 9.203, 0.0], [-9.203, 4.602, 0.0], [0.0, 0.0, 46.08]], "symbols": "Pb Te Pb Te Pb Te Pb Te Pb Te Pb Te Pb Te Pb Te Pb Te Pb Te Pb Te Pb Te Pb Te Pb Te Pb Te Pb Te Pb Te Pb Te Pb Te Pb Te Pb Te Pb Te Pb Te Pb Te Pb Te Pb Te Pb Te Pb Te Pb Te Pb Te Pb Te Pb Te Pb Te Pb Te Pb Te Y Zn Y Zn Y Zn Y Zn Y Zn Y Zn Y Zn Y Zn Y Zn Y Zn Y Zn Y Zn Y Zn Y Zn Y Zn Y Zn Y Zn Y Zn Y Zn Y Zn Y Zn Y Zn Y Zn Y Zn Y Zn Y Zn Y Zn Y Zn Y Zn Y Zn", "substrate_atoms": 70, "positions_from_the_learned_potential_A": [[-4.61, 4.61, 7.0], [-2.31, 6.9, 6.85], [-2.3, 6.9, 9.97], [-4.6, 4.6, 10.07], [-4.6, 4.6, 13.36], [-2.3, 6.9, 13.36], [-2.3, 6.9, 16.62], [-4.6, 4.6, 16.62], [-4.6, 4.6, 19.87], [-2.3, 6.9, 19.87], [-2.29, 6.83, 23.25], [-4.61, 4.61, 22.99], [-2.43, 5.51, 26.38], [0.04, 7.64, 26.77], [-4.61, 9.21, 7.0], [-2.31, 11.51, 6.85], [-2.3, 11.5, 9.97], [-4.6, 9.2, 10.07], [-4.6, 9.2, 13.36], [-2.3, 11.5, 13.36], [-2.3, 11.5, 16.62], [-4.6, 9.2, 16.62], [-4.6, 9.2, 19.87], [-2.3, 11.5, 19.87], [-2.29, 11.53, 23.26], [-4.57, 9.18, 23.02], [-2.72, 9.3, 26.6], [-3.91, 2.52, 26.62], [-0.01, 0.01, 7.0], [-6.91, 6.9, 6.85], [-6.9, 6.9, 9.97], [-4.6, 13.8, 10.07], [0.0, 0.0, 13.36], [-6.9, 6.9, 13.36], [-6.9, 6.9, 16.62], [0.0, 0.0, 16.62], [0.0, 0.0, 19.87], [-6.9, 6.9, 19.87], [-6.86, 6.91, 23.09], [-9.16, 4.59, 23.0], [-6.81, 3.47, 26.38], [-5.41, 6.68, 26.67], [-0.01, 4.61, 7.0], [2.3, 6.9, 6.85], [2.3, 6.9, 9.97], [-0.0, 4.6, 10.07], [0.0, 4.6, 13.36], [2.3, 6.9, 13.36], [2.3, 6.9, 16.62], [0.0, 4.6, 16.62], [0.0, 4.6, 19.87], [2.3, 6.9, 19.87], [2.36, 6.66, 22.92], [-0.01, 4.59, 23.02], [0.8, 4.33, 26.79], [-5.42, 11.0, 26.74], [-0.01, 9.21, 7.0], [-2.31, 2.3, 6.85], [-2.3, 2.3, 9.97], [-0.0, 9.2, 10.07], [0.0, 9.2, 13.36], [-2.3, 2.3, 13.36], [-2.3, 2.3, 16.62], [0.0, 9.2, 16.62], [0.0, 9.2, 19.87], [-2.3, 2.3, 19.87], [-2.39, 2.44, 22.94], [-0.02, 9.21, 22.99], [2.35, 9.12, 25.25], [-0.23, 1.43, 27.02], [-0.86, 6.53, 39.22], [0.68, 3.85, 39.23], [1.44, 5.39, 36.73], [-1.63, 5.0, 36.76], [-0.86, 6.54, 34.21], [0.67, 3.85, 34.21], [1.49, 5.45, 31.8], [-1.61, 4.9, 31.7], [-0.93, 6.44, 29.32], [0.85, 4.0, 29.51], [-5.46, 8.83, 39.22], [-3.93, 6.15, 39.23], [-3.16, 7.69, 36.73], [-6.23, 7.3, 36.76], [-5.47, 8.84, 34.21], [-3.93, 6.15, 34.21], [-3.21, 7.65, 31.73], [-6.26, 7.36, 31.56], [-5.46, 8.79, 28.89], [-3.92, 5.92, 29.06], [-2.39, 3.46, 39.22], [-0.86, 0.78, 39.23], [-0.09, 2.32, 36.73], [-3.16, 1.94, 36.76], [-2.4, 3.47, 34.21], [-0.86, 0.78, 34.21], [-0.08, 2.31, 31.77], [-3.13, 1.95, 31.55], [-2.05, 3.3, 28.91], [3.52, 9.67, 29.38], [-7.0, 5.76, 39.22], [-5.46, 3.08, 39.23], [-4.7, 4.62, 36.73], [-7.76, 4.24, 36.76], [-7.0, 5.77, 34.21], [-5.47, 3.08, 34.21], [-4.67, 4.63, 31.6], [-7.76, 4.26, 31.67], [-7.16, 5.79, 29.02], [-5.36, 3.31, 29.13], [0.67, 9.6, 39.22], [2.21, 6.92, 39.23], [2.97, 8.46, 36.73], [-0.09, 8.07, 36.76], [0.67, 9.6, 34.21], [2.2, 6.92, 34.21], [2.94, 8.43, 31.73], [-0.12, 8.14, 31.67], [0.45, 9.68, 29.01], [2.26, 7.0, 29.23], [-3.93, 11.9, 39.22], [-2.39, 9.22, 39.23], [-1.63, 10.76, 36.73], [-4.69, 10.37, 36.76], [-3.93, 11.9, 34.21], [-2.4, 9.22, 34.21], [-1.6, 10.79, 31.74], [-4.67, 10.3, 31.57], [-3.8, 11.84, 29.15], [-2.53, 9.19, 29.42]], "relaxed_positions_A": [[-4.61, 4.61, 7.0], [-2.31, 6.9, 6.85], [-2.3, 6.9, 9.97], [-4.6, 4.6, 10.07], [-4.6, 4.6, 13.36], [-2.3, 6.9, 13.36], [-2.3, 6.9, 16.62], [-4.6, 4.6, 16.62], [-4.6, 4.6, 19.87], [-2.3, 6.9, 19.87], [-2.28, 6.85, 23.14], [-4.61, 4.61, 23.02], [-2.47, 5.51, 26.37], [-0.02, 7.69, 26.77], [-4.61, 9.21, 7.0], [-2.31, 11.51, 6.85], [-2.3, 11.5, 9.97], [-4.6, 9.2, 10.07], [-4.6, 9.2, 13.36], [-2.3, 11.5, 13.36], [-2.3, 11.5, 16.62], [-4.6, 9.2, 16.62], [-4.6, 9.2, 19.87], [-2.3, 11.5, 19.87], [-2.29, 11.49, 23.2], [-4.58, 9.17, 23.07], [-2.78, 9.37, 26.55], [-3.87, 2.54, 26.63], [-0.01, 0.01, 7.0], [-6.91, 6.9, 6.85], [-6.9, 6.9, 9.97], [-4.6, 13.8, 10.07], [0.0, 0.0, 13.36], [-6.9, 6.9, 13.36], [-6.9, 6.9, 16.62], [0.0, 0.0, 16.62], [0.0, 0.0, 19.87], [-6.9, 6.9, 19.87], [-6.86, 6.9, 23.06], [-9.16, 4.59, 23.04], [-6.76, 3.46, 26.38], [-5.38, 6.66, 26.66], [-0.01, 4.61, 7.0], [2.3, 6.9, 6.85], [2.3, 6.9, 9.97], [-0.0, 4.6, 10.07], [0.0, 4.6, 13.36], [2.3, 6.9, 13.36], [2.3, 6.9, 16.62], [0.0, 4.6, 16.62], [0.0, 4.6, 19.87], [2.3, 6.9, 19.87], [2.35, 6.68, 22.91], [-0.0, 4.58, 23.06], [0.83, 4.41, 26.75], [-5.52, 11.04, 26.74], [-0.01, 9.21, 7.0], [-2.31, 2.3, 6.85], [-2.3, 2.3, 9.97], [-0.0, 9.2, 10.07], [0.0, 9.2, 13.36], [-2.3, 2.3, 13.36], [-2.3, 2.3, 16.62], [0.0, 9.2, 16.62], [0.0, 9.2, 19.87], [-2.3, 2.3, 19.87], [-2.38, 2.44, 22.92], [-0.01, 9.22, 23.02], [2.39, 9.11, 25.33], [-0.21, 1.47, 27.07], [-0.87, 6.52, 39.23], [0.67, 3.84, 39.24], [1.43, 5.38, 36.73], [-1.64, 5.0, 36.77], [-0.87, 6.53, 34.22], [0.66, 3.84, 34.22], [1.48, 5.42, 31.77], [-1.62, 4.91, 31.73], [-0.93, 6.46, 29.3], [0.84, 3.95, 29.47], [-5.47, 8.82, 39.23], [-3.94, 6.14, 39.24], [-3.17, 7.68, 36.73], [-6.24, 7.3, 36.77], [-5.48, 8.83, 34.22], [-3.94, 6.14, 34.22], [-3.21, 7.65, 31.73], [-6.26, 7.37, 31.56], [-5.42, 8.79, 28.87], [-3.96, 5.89, 29.06], [-2.4, 3.46, 39.23], [-0.87, 0.77, 39.24], [-0.1, 2.31, 36.73], [-3.17, 1.93, 36.77], [-2.41, 3.46, 34.22], [-0.87, 0.78, 34.22], [-0.08, 2.3, 31.8], [-3.13, 1.94, 31.58], [-2.08, 3.34, 28.98], [3.57, 9.69, 29.4], [-7.01, 5.76, 39.23], [-5.47, 3.07, 39.24], [-4.71, 4.61, 36.73], [-7.77, 4.23, 36.77], [-7.01, 5.76, 34.22], [-5.48, 3.08, 34.22], [-4.67, 4.61, 31.61], [-7.77, 4.24, 31.63], [-7.11, 5.8, 29.05], [-5.36, 3.32, 29.15], [0.66, 9.59, 39.23], [2.2, 6.91, 39.24], [2.96, 8.45, 36.73], [-0.1, 8.06, 36.77], [0.66, 9.6, 34.22], [2.19, 6.91, 34.22], [2.93, 8.42, 31.73], [-0.13, 8.12, 31.68], [0.49, 9.69, 29.03], [2.32, 7.06, 29.24], [-3.94, 11.89, 39.23], [-2.4, 9.21, 39.24], [-1.64, 10.75, 36.73], [-4.7, 10.36, 36.77], [-3.94, 11.9, 34.22], [-2.41, 9.21, 34.22], [-1.61, 10.77, 31.74], [-4.68, 10.29, 31.55], [-3.78, 11.84, 29.13], [-2.5, 9.18, 29.37]], "largest_force_eV_per_A": 0.053}, "notes_on_the_results": {"warnings": ["Spin–orbit coupling may close or invert PbTe's gap, so its edges may be out by a few tenths of an eV.", "The joined cell has rearranged, moving an atom of Te in PbTe by 3.1 Å, and another search could end elsewhere.", "The comparison with measurements had no search of the whole zone, and took every spin–orbit shift from r²SCAN, so it doesn't test how the edges of PbTe are found here."], "why_null": "Values of electron_barrier_eV, hole_barrier_eV and interface_dipole_eV that aren't known to be sound are left out."}, "run_times": ["structure search with the learned potential PET-MAD and D3 (130 atoms): 252 s on 16 vCPUs (AMD EPYC).", "r²SCAN+rVV10 potentials and edges of a bulk crystal in our DFT code (2 atoms): 8 s on 16 vCPUs (Intel Xeon).", "HSE06 band edges of a bulk crystal in our DFT code (2 atoms): 7 s on 16 vCPUs (AMD EPYC).", "r²SCAN+rVV10 relaxation of a slab in our DFT code, 3 runs (60 to 130 atoms): 25 to 511 s each on 16 vCPUs (AMD EPYC, Intel Xeon).", "r²SCAN+rVV10 single point of a slab in our DFT code (130 atoms): 266 s on 60 vCPUs (Intel Xeon).", "r²SCAN+rVV10 single point of a slab in our DFT code, 2 runs (60 to 70 atoms): 41 to 62 s each on 16 vCPUs (AMD EPYC, Intel Xeon).", "HSE06 band edges of PbTe, at listed points and over the zone, in our DFT code (2 atoms): 8 s on 16 vCPUs (AMD EPYC).", "HSE06 band edges of PbTe over the zone, without and with spin–orbit coupling, each started from r²SCAN, in our DFT code (2 atoms): 23 s on 16 vCPUs (Intel Xeon)."]}